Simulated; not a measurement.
{"reaction": "GeH4 + CF3 → GeH3 + CHF3", "what": "Abstraction in the gas: CF3 takes H from Ge.", "about": "One reaction of two uncharged molecules in the gas. The first is a precursor for atomic layer or chemical vapour deposition, a fragment of one or the product of its earlier exchanges, and the other a co-reactant, etchant, by-product or radical that it may meet. Such reactions run where doses overlap, and are only analogues of those on a surface. The reaction was listed by rule, so the same pair may react faster in another way, and its molecules may never have been made. Each is taken as a monomer, though some, such as BH3 and many of Al's, dimerise. Formulas show which atoms are joined, and no multiple bonds.", "method": {"program": "PySCF 2.15.1, in Gaussian basis sets with density fitting. Elements beyond Kr have scalar-relativistic core potentials, and lighter ones no relativity.", "search": "The learned potential OrbMol-v2 searched each molecule's shapes, conformers and spins. It sought the path from random guesses with the bonds half made, and by drawing the free molecules together, and followed each saddle down on both sides. Isomers of one complex are taken to interconvert freely.", "structures": "The lowest few forms of each molecule and the lowest path's saddles were relaxed in ωB97X-D3(BJ), in def2-TZVP with def2-SVP on C and H. So were that path's intermediates, and the reactants' complex and the deepest one where the potential binds them by over 34 kJ/mol, in one whole spin. That functional also gave the harmonic vibrations (by finite differences), the dipoles, the Mayer bond orders and the Hirshfeld charges, whose free atoms are spherical, spin-restricted Hartree–Fock ones.", "energies": "Single points on those structures in def2-TZVPD, with no counterpoise correction. ωB97M-V is the main method, and each molecule has the spin that is lowest in it. Open shells are unrestricted, and so is a singlet saddle, pair's complex or molecule with a partly filled d shell, where ωB97X-D3(BJ) finds that lower. Those states were tested for stability only in that functional, from which the others start. The d⁰ molecules of Cr, Ru and Os were tested too, unless a doubt says otherwise, but are taken as open shells only where all four functionals prefer that by 8 kJ/mol or more, since exact exchange favours it. Other singlet molecules are restricted and untested. r²SCAN has no exact exchange, and usually puts barriers too low. Spin–orbit coupling is left out, but for the levels of free O, OH and halogen atoms, which are from separate first-order PBE0 runs in our DFT code.", "CCSD(T)": "On restricted Hartree–Fock orbitals with a frozen core, in def2-TZVPP, plus MP2's change on going to def2-QZVPP. It isn't extrapolated to a complete basis. Transition metals' outer s and p shells, and the d shells of Ga to Br and In to I, are correlated in these valence bases with no counterpoise correction, which overbinds their saddles and complexes (by up to 26 kJ/mol, or 39%, in a few tests in MP2).", "thermal_terms": "Ideal gases at 1 bar, of rigid rotors with unscaled harmonic vibrations, each in one conformer. The entropy of modes under about 100 cm⁻¹ is damped by Grimme's formula. All the methods share these terms.", "rates": "Transition-state theory from the free reactants over each saddle, with Eckart's tunnelling. That is in series with their meeting, as hard spheres 5 Å across, and with the products' parting, by detailed balance with such a meeting (or for a single product, with its falling apart at kT/h). They're forward rates, in the limit of high pressure, with any complex in a steady state. An error of 10 kJ/mol changes one eightfold at 300 °C. The shared entropies' error can be tenfold too, and isn't in the spread."}, "known_errors": ["Against measurements on small molecules, ωB97M-V missed three of our five marks. Its reaction enthalpies are off by 7 kJ/mol on average (8%) in 27 cases with no transition metal, which passed, and by 20 (24%) in 14 with one, which missed. Its 16 rates of abstraction are off threefold on average, which passed. Its 12 other rates are off twentyfold, and their changes between like cases by 106%, which missed. The worst are its only two of transition metals: Ti(NMe2)4 with NH3 is ten million times too slow, for no known reason, and Fe(CO)4 with H2, which changes spin, 20,000 times too fast. Its 20 activation energies are off by 7 kJ/mol (42%), which missed. In that order CCSD(T), which lacks that Ti case, is off by 6%, 16%, elevenfold, eightfold and 21%. Four more cases have no calculated rate. Nearly all the rates are of silanes and germanes, and none is of Mo, W, Ru, Rh or Ir, nor of an exchange between centres, a silylation, an addition to an oxo or a transfer of O.", "In 47 random cases with a rate, most of them small, a separate search from other random starts gave one over ten times higher in 1 (2%), by 300,000 times, and over ten times lower in 2.", "DFT refines only the potential's lowest saddle for a stage, unless that fails. "], "molecules": {"GeH4": {"spin": "singlet", "reacting_bonds": ["Ge–H 1.53 Å, order 0.96"], "charges_e": ["Ge +0.24"], "dipole_D": 0.0, "symmetry_number": 12}, "CF3": {"spin": "doublet", "dipole_D": 0.29, "symmetry_number": 3}, "GeH3": {"spin": "doublet", "dipole_D": 0.02, "symmetry_number": 3}, "CHF3": {"spin": "singlet", "reacting_bonds": ["C–H 1.10 Å, order 0.99"], "charges_e": ["C +0.21"], "dipole_D": 1.66, "symmetry_number": 3}}, "reaction_enthalpy_at_298_K_kJ_mol": {"ωB97M-V": -90.4, "PW6B95-D3(BJ)": -80.7, "PBE0-D3(BJ)": -80.5, "r²SCAN-D4": -73.9, "CCSD(T)": -86.5, "range": "16.5 kJ/mol, 20% of their mean size", "signs": "agree"}, "of_which_zero_point_kJ_mol": 9.3, "reaction_entropy_at_298_K_J_mol_K": 7.5, "ωB97M-V_reaction_free_energy_at_1_bar_kJ_mol": {"100 °C": -93.2, "200 °C": -93.9, "300 °C": -94.5, "400 °C": -95.0}, "paths": [{"whole_spin": "doublet", "tries": 192, "path": "The lowest found. A lower one may exist.", "stages": [{"saddle_between": "the reactants' complex and the products' complex, by descents in DFT", "imaginary_mode_cm-1": "482i", "enthalpy_over_the_free_reactants_at_298_K_kJ_mol": {"ωB97M-V": 8.8, "PW6B95-D3(BJ)": 4.8, "PBE0-D3(BJ)": 0.7, "r²SCAN-D4": -0.5, "CCSD(T)": 15.3, "range": "15.8 kJ/mol, of values near zero", "signs": "too near zero to tell"}, "of_which_zero_point_kJ_mol": -4.7, "entropy_at_298_K_J_mol_K": -116.1, "parting": ["Ge–H 1.62 Å, order 0.74"], "forming": ["C–H 1.68 Å, order 0.23"], "charge_on_the_first_reactants_atoms_e": 0.03, "spin_on_them": 0.3, "structure_Å": "Ge 0.00 0.00 0.00; H 1.47 0.29 0.35; H -0.12 -1.39 -0.65; H -0.87 0.08 1.26; H -0.51 1.12 -1.06; F -1.70 3.23 -1.48; C -1.04 2.28 -2.15; F 0.02 2.80 -2.76; F -1.85 1.70 -3.03"}]}], "rates": {"°C": [100, 200, 300, 400], "log10_rate_constant_cm3_per_molecule_and_s": {"ωB97M-V": [-13.8, -13.4, -13.2, -12.9], "PW6B95-D3(BJ)": [-13.2, -13.0, -12.8, -12.6], "PBE0-D3(BJ)": [-12.7, -12.6, -12.5, -12.4], "r²SCAN-D4": [-12.5, -12.4, -12.3, -12.2], "CCSD(T)": [-14.7, -14.1, -13.7, -13.5], "range": [2.2, 1.7, 1.4, 1.3]}, "ωB97M-V_log10_chance_per_collision": [-4.3, -4.0, -3.8, -3.6], "ωB97M-V_limited_at_300_°C_by": "a saddle", "ωB97M-V_tunnelling_factor_at_the_highest_saddle": [1.2, 1.1, 1.1, 1.0]}, "run_times": ["search over shapes, conformers and spins, with the learned potential OrbMol-v2, 4 runs (4 to 5 atoms): 10 to 12 s each on 4 vCPUs (AMD EPYC, Intel Xeon).", "ωB97X-D3(BJ) relaxations and vibrations, and single points in four functionals, in PySCF, 4 runs (4 to 5 atoms): 24 to 77 s each on 4 vCPUs (AMD EPYC).", "search for a reaction's path, with the learned potential OrbMol-v2, 2 runs (9 atoms): 129 to 368 s each on 16 vCPUs (AMD EPYC).", "ωB97X-D3(BJ) saddle search and vibrations, and single points in four functionals, in PySCF (9 atoms): 728 s on 8 vCPUs (AMD EPYC).", "CCSD(T) in a triple-zeta basis, and MP2 in that and a quadruple-zeta one, in PySCF (9 atoms): 1,204 s on 16 vCPUs (AMD EPYC).", "CCSD(T) in a triple-zeta basis, and MP2 in that and a quadruple-zeta one, in PySCF, 4 runs (4 to 5 atoms): 44 to 154 s each on 4 vCPUs (AMD EPYC)."]}